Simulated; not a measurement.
{"formula": "Y9Al3O2", "space_group": "P-3m1", "property": "plasma frequency and Fermi velocity", "method": {"name": "r²SCAN", "program": "The DFT code and BoltzTraP2 26.3.1", "known_error": "In our tests on 28 metals, its plasma frequencies missed the measured ones by 13% in the median and were mostly too high, most of all in the magnets Fe and FeSn, at 1.7 and 2.6 times the measured."}, "notes": ["BoltzTraP2 interpolated the bands from 210 irreducible k-points. The sums over the Fermi surface are at 300 K, without spin–orbit coupling. The plasma frequency is Drude's, unscreened. All electrons are taken to have one mean free path λ, which isn't calculated. Correlations that make electrons heavier are left out.", "These are the figures of the magnetic order that is given, and can change much with that order."], "caution": "The crystal's structure or ground state is in some doubt; see the notes after the results.", "structure": {"cell": {"a": 6.738, "c": 8.26}, "sites": [["Y", "3e", 0.5, 0, 0], ["Y", "6i", 0.1675, 0.8325, 0.3325], ["Al", "1a", 0, 0, 0], ["Al", "2d", "1/3", "2/3", 0.6669], ["O", "2d", "1/3", "2/3", 0.1587]], "relaxed_in": "r²SCAN", "starting_structure": "a guess, made by putting other elements into a known structure and scaling its cell"}, "values": {"plasma_frequency_eV": 2.5, "rms_fermi_velocity_1e5_m_per_s": 3.0, "resistivity_times_mean_free_path_1e-16_ohm_m2": 25.3, "lowest_plasma_frequency_eV": 2.17, "highest_plasma_frequency_eV": 2.66, "resistivity_times_mean_free_path_along_best_axis_1e-16_ohm_m2": 22.1, "resistivity_times_mean_free_path_along_worst_axis_1e-16_ohm_m2": 35.6, "spin_polarisation_of_current_percent": 4}, "ground_state": {"method": "r²SCAN", "program": "dft", "energy_above_hull_meV_per_atom": 49, "magnetic_order": "ferromagnetic"}, "notes_on_the_results": {"notes": ["The plasma frequency is 2.66 eV in the ab plane and 2.17 along c, with a root mean square of 2.50.", "The resistivity times λ is 22.1 × 10⁻¹⁶ Ω m² in the ab plane and 35.6 along c, with a harmonic mean of 25.3.", "The mean plasma frequency is 1.81 eV for the majority spin and 1.73 eV for the minority spin, which add in squares. In these sums the two spins have 0.36 and 0.26 states per eV and atom, with root-mean-square velocities of 2.84 and 3.20 × 10⁵ m/s. With one relaxation time, the current's spin polarisation is 4%, in favour of the majority spin.", "The remaining notes are on the crystal's structure and ground state.", "DFT often gives a metal weak moments that the real one lacks, so this one's may not be real."]}, "run_times": {"this_property": ["r²SCAN single point with band energies, 5 runs (14 atoms, 288 k-points, spin-polarised): from 11 s (bands at 38 k-points) to 50 s (bands at 320 k-points) on 16 vCPUs (AMD EPYC), summing to 2.9 min.", "BoltzTraP2, band interpolation and Boltzmann transport, 3 runs (14 atoms): from 4 s (16 bands, 38 irreducible k-points) to 4 s (16 bands, 210 irreducible k-points) on 4 vCPUs (Intel Xeon), summing to 12 s.", "Together these used 47 vCPU-minutes."]}}